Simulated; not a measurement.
{"step": "cyclo[CCCH2CH2CCHCH2CH]* → cyclo[CCCH2CH2CCCH2CH]* + H*", "face": "Ir(100)", "method": "r²SCAN+rVV10 single points in two plane-wave PAW programs, our DFT code and VASP 6.6.1 (at 600 eV, mostly on its GW or hard potentials, with real-space projectors and from a rough start in RPBE), on a saddle and the minima on its two sides, as rev-vdW-DF2 made them from a learned potential's path. They share the slab of 80 atoms, the k-mesh and the smearing. Both values are without spin, so that they can be compared. rev-vdW-DF2 found no moment at the saddle, though r²SCAN may have a lower, magnetic state. The minima needn't be the lowest states of the reactants and products, and a star marks what is adsorbed. This tests the programs, and says nothing of the functional's own error.", "bonded": {"before": "C to 2 Ir (×4); H to 1 Ir; C to 1 Ir", "top": "C to 2 Ir (×4); H to 1 Ir; C to 1 Ir", "after": "C to 2 Ir (×4); H to 2 Ir; C to 1 Ir"}, "top_above_the_minimum_before_it_eV": {"our DFT code": 0.048, "VASP": 0.048, "difference": "0.000 eV, of values near zero"}, "top_above_the_minimum_after_it_eV": {"our DFT code": 0.803, "VASP": 0.804, "difference": "0.001 eV, 0.1% of their mean size"}, "run_times": ["r²SCAN+rVV10 single point on a slab in our DFT code, with a search for lower electronic states, 3 runs (96 atoms): 293 to 708 s each on 16 vCPUs (AMD EPYC, Intel Xeon)."]}